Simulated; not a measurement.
{"material": "R-3m KHoS₂(10-14) on P6₃mc InN(10-10)", "family": "junctions of semiconductors and insulators", "design": {"substrate": "InN", "film": "KHoS2", "fit": 1}, "method": "One abrupt interface between two stoichiometric slabs in vacuum, at 0 K, with the film strained to the substrate. Indices are on the axes of each space group's standard setting. Each crystal was relaxed beforehand in r²SCAN+rVV10 in VASP. The learned potential PET-MAD ranked its faces and endings, and with D3 chose the arrangement, and but for magnetic metals and some other magnets set the film's thinning and inner displacements and each slab's far face, which DFT holds as they are. r²SCAN+rVV10 in our DFT code (PAW, 480 eV, dipole correction) relaxed up to 6 Å on each side of the interface, and the same atoms of each slab alone, for up to three pairs of endings. The values are those of the pair with the highest work of separation less the cost of its two cuts, which is the potential's less what the bare slabs gain in DFT. Band edges are those of the unstrained bulk crystals in HSE06, plus any spin–orbit shift from r²SCAN in VASP, lined up by the atoms' potentials in each slab's middle, and followed to the interface along any field there.", "check_against_measurements": {"summary": "The valence offsets were compared with published measurements on 103 pairs, whatever face was measured, and the conduction offsets on 40, many of them derived from measured gaps. They were 0.91 and 0.93 eV off (root mean square). Half of the valence offsets were within 0.38 eV, but 19 missed by over 1 eV, and the worst by 3.9 eV. Sorted afterwards, those with a face that is said to be made neutral by a partly filled plane, or with a warning of a field, did no better than predicting no change, and those with a gap of over 6 eV were about 1.2 eV off. The work and the dipole are unchecked. About a fifth of the library was added after this comparison: most of its magnets, ordered alloys and semimetals, every crystal of over 24 atoms, and those with Pr, Nd or a noble gas.", "properties": {"valence offset": {"bar": "missed, with a mean error in a change of 0.92 eV, against a bar of 0.35 and 1.76 for predicting no change", "least_change_taken_as_resolved": "0.95 eV"}, "conduction offset": {"bar": "missed, with a mean error in a change of 0.70 eV, against a bar of 0.35 and 1.42 for predicting no change", "least_change_taken_as_resolved": "0.95 eV"}}}, "known_limit": "Where our DFT code holds a lanthanide's 4f shell in the core, it uses pslibrary's PAW files with an added f projector. That projector was set by agreement with VASP, so a repeat in VASP isn't wholly independent.", "warnings": ["The 4f electrons of Ho are held in the core, as for a trivalent atom, by pslibrary's PAW files with an added f projector that was set by agreement with VASP.", "Nothing tests how far the two crystals would react in time, or whether this interface could be grown. Other faces, endings or oxygen contents can give very different values."], "caution": "Some of these results are doubtful; see the notes after them.", "substrate": {"formula": "InN", "space_group": "P6_3mc", "lattice_lengths_A": [3.54, 3.54, 5.723], "face": "(10-10)", "cells_in_the_ending": 1, "outer_planes_before_relaxing": "InN, InN at 1.0 Å", "on_the_relaxed_bare_face": "each element's outermost atom lies at a depth of 0.0 Å for N and 0.3 Å for In", "hse06_gap_eV": 0.68, "r2scan_rvv10_gap_without_spin_orbit_coupling_eV": 0.04, "spin_orbit_coupling_included": true, "bare_ionisation_energy_eV": 5.9, "bare_electron_affinity_eV": 5.21}, "film": {"formula": "KHoS2", "space_group": "R-3m", "lattice_lengths_A": [4.0, 4.0, 21.816], "face": "(10-14)", "cells_in_the_ending": 1, "outer_planes_before_relaxing": "KHoS, S at 0.4 Å, KHoS at 3.0 Å", "on_the_relaxed_bare_face": "each element's outermost atom lies at a depth of 0.0 Å for K, 0.0 Å for S and 0.5 Å for Ho", "note": "The lattice lengths are the unstrained crystal's, and the bare levels the strained film's.", "hse06_gap_eV": 3.18, "r2scan_rvv10_gap_without_spin_orbit_coupling_eV": 2.65, "spin_orbit_coupling_included": true, "bare_ionisation_energy_eV": 5.29, "bare_electron_affinity_eV": 2.11}, "fit": "3 cells of KHoS₂(10-14) on 5 of InN(10-10), with [3-2-1-1] along [2-423], in 101.3 Å² and 244 atoms; the film is strained by +2.4% and −4.2% in the plane and +0.7% along its normal", "values": {"valence_offset_eV": -0.13, "conduction_offset_eV": 2.37, "work_of_separation_J_per_m2": 0.92, "shortest_distance_across_A": 2.32, "interface_dipole_eV": -0.73, "alignment": "between types I and II, as the two valence edges are nearly level"}, "standard_errors": {}, "definitions": {"valence_offset_eV": "The film's valence edge less the substrate's.", "conduction_offset_eV": "The film's conduction edge less the substrate's.", "work_of_separation_J_per_m2": "The energy to part the interface into two relaxed slabs, with the film still strained.", "shortest_distance_across_A": "The shortest distance between an atom of the substrate and one of the film.", "interface_dipole_eV": "How far joining raises the film's levels against the substrate's, from where a common vacuum level puts them."}, "search": ["the learned potential PET-MAD, with D3's dispersion, relaxed 32 placings, and has a work of separation of 0.89 J/m² for this one", "InN ends, before relaxing and in one cell of its face, in InN, InN at 1.0 Å", "KHoS₂ ends, before relaxing and in one cell of its face, in KHoS, S at 0.4 Å, KHoS at 3.0 Å", "the potential has no spin, and was given Y in place of Ho"], "other_endings": [], "bonding": "shortest distance across 2.32 Å (Ho–N, the film's atom first); contacts within 1.17 times their covalent radii and 0.7 Å of both atoms' shortest: Ho–N 2.0 per nm² at 2.32–2.34 Å, S–In 3.0 per nm² at 2.59–2.76 Å, K–N 3.9 per nm² at 2.97–3.13 Å, K–In 4.9 per nm² at 3.32–3.63 Å, Ho–In 1.0 per nm² at 3.44 Å", "structure": {"cell_A": [[-7.081, 5.723, 0.0], [-3.54, -11.446, 0.0], [0.0, 0.0, 57.6]], "symbols": "In N In N In N In N In N In N In N In N In N In N In N In N In N In N In N In N In N In N In N In N In N In N In N In N In N In N In N In N In N In N In N In N In N In N In N In N In N In N In N In N In N In N In N In N In N In N In N In N In N In N In N In N In N In N In N In N In N In N In N In N In N In N In N In N In N In N In N In N In N In N In N In N In N In N In N In N In N In N In N In N S K Ho S S K Ho S S K Ho S S K Ho S S K Ho S S K Ho S S K Ho S S K Ho S S K Ho S S K Ho S S K Ho S S K Ho S S K Ho S S K Ho S S K Ho S S K Ho S S K Ho S S K Ho S S K Ho S S K Ho S S K Ho S", "substrate_atoms": 160, "positions_from_the_learned_potential_A": [[-5.31, -5.89, 7.56], [-5.31, -2.18, 7.27], [-7.08, -2.84, 8.2], [-7.08, -5.0, 8.28], [-3.54, -5.73, 10.38], [-3.54, -2.16, 10.32], [-5.31, -2.84, 11.33], [-5.31, -5.01, 11.34], [-5.31, -5.71, 13.39], [-5.31, -2.16, 13.39], [-7.08, -2.85, 14.41], [-7.08, -5.02, 14.41], [-3.54, -5.71, 16.46], [-3.54, -2.16, 16.46], [-5.31, -2.85, 17.48], [-5.31, -5.02, 17.48], [-5.31, -5.71, 19.52], [-5.31, -2.16, 19.52], [-7.08, -2.85, 20.54], [-7.08, -5.02, 20.54], [-3.54, -5.71, 22.59], [-3.54, -2.16, 22.59], [-5.31, -2.85, 23.61], [-5.31, -5.02, 23.61], [-5.29, -5.68, 25.66], [-5.29, -2.16, 25.7], [-7.1, -2.83, 26.64], [-7.09, -4.99, 26.6], [-3.58, -5.7, 28.77], [-3.45, -2.16, 28.89], [-5.33, -2.97, 29.43], [-5.39, -5.0, 29.61], [-5.31, -0.17, 7.56], [-5.31, 3.54, 7.27], [-7.08, 2.88, 8.2], [-7.08, 0.72, 8.28], [-3.54, -0.01, 10.38], [-7.08, -7.89, 10.32], [-5.31, 2.89, 11.33], [-5.31, 0.71, 11.34], [-5.31, 0.01, 13.39], [-5.31, 3.57, 13.39], [-7.08, 2.87, 14.41], [-7.08, 0.7, 14.41], [-3.54, 0.01, 16.46], [-7.08, -7.88, 16.46], [-5.31, 2.87, 17.48], [-5.31, 0.7, 17.48], [-5.31, 0.01, 19.52], [-5.31, 3.57, 19.52], [-7.08, 2.87, 20.54], [-7.08, 0.7, 20.54], [-3.54, 0.01, 22.59], [-7.08, -7.88, 22.59], [-5.31, 2.87, 23.61], [-5.31, 0.7, 23.61], [-5.32, 0.01, 25.67], [-5.34, 3.56, 25.65], [-7.08, 2.84, 26.67], [-7.07, 0.68, 26.77], [-3.54, 0.03, 28.87], [-7.05, -7.83, 28.55], [-5.23, 2.99, 29.6], [-5.29, 0.84, 29.92], [-8.85, -0.17, 7.56], [-1.77, -2.18, 7.27], [-3.54, -2.84, 8.2], [-3.54, -5.0, 8.28], [-7.08, -0.01, 10.38], [-7.08, 3.56, 10.32], [-1.77, -2.84, 11.33], [-1.77, -5.01, 11.34], [-1.77, -5.71, 13.39], [-1.77, -2.16, 13.39], [-3.54, -2.85, 14.41], [-3.54, -5.02, 14.41], [-7.08, 0.01, 16.46], [-7.08, 3.57, 16.46], [-1.77, -2.85, 17.48], [-1.77, -5.02, 17.48], [-1.77, -5.71, 19.52], [-1.77, -2.16, 19.52], [-3.54, -2.85, 20.54], [-3.54, -5.02, 20.54], [-7.08, 0.01, 22.59], [-7.08, 3.57, 22.59], [-1.77, -2.85, 23.61], [-1.77, -5.02, 23.61], [-1.76, -5.67, 25.68], [-1.76, -2.16, 25.67], [-3.51, -2.84, 26.71], [-3.52, -5.0, 26.71], [-7.04, 0.04, 28.87], [-7.09, 3.55, 28.74], [-1.66, -3.07, 29.79], [-1.81, -5.23, 29.9], [-1.77, -0.17, 7.56], [-5.31, -7.91, 7.27], [-7.08, -8.57, 8.2], [-3.54, 0.72, 8.28], [-7.08, 5.71, 10.38], [-3.54, -7.89, 10.32], [-5.31, -8.56, 11.33], [-1.77, 0.71, 11.34], [-1.77, 0.01, 13.39], [-5.31, -7.88, 13.39], [-7.08, -8.57, 14.41], [-3.54, 0.7, 14.41], [-3.54, -11.44, 16.46], [-3.54, -7.88, 16.46], [-5.31, -8.57, 17.48], [-1.77, 0.7, 17.48], [-1.77, 0.01, 19.52], [-5.31, -7.88, 19.52], [-7.08, -8.57, 20.54], [-3.54, 0.7, 20.54], [-3.54, -11.44, 22.59], [-3.54, -7.88, 22.59], [-5.31, -8.57, 23.61], [-1.77, 0.7, 23.61], [-1.8, 0.0, 25.65], [-5.31, -7.86, 25.64], [-3.56, 2.82, 26.55], [-3.56, 0.66, 26.74], [-10.61, -5.71, 28.63], [-3.54, -7.85, 28.63], [-5.32, -8.74, 29.28], [-1.7, 0.69, 29.67], [-8.85, -5.89, 7.56], [-8.85, -2.18, 7.27], [-3.54, -8.57, 8.2], [-3.54, -10.72, 8.28], [-7.08, -5.73, 10.38], [-7.08, -2.16, 10.32], [-8.85, -2.84, 11.33], [-8.85, -5.01, 11.34], [-8.85, -5.71, 13.39], [-8.85, -2.16, 13.39], [-3.54, -8.57, 14.41], [-3.54, -10.74, 14.41], [-7.08, -5.71, 16.46], [-7.08, -2.16, 16.46], [-8.85, -2.85, 17.48], [-8.85, -5.02, 17.48], [-8.85, -5.71, 19.52], [-8.85, -2.16, 19.52], [-3.54, -8.57, 20.54], [-3.54, -10.74, 20.54], [-7.08, -5.71, 22.59], [-7.08, -2.16, 22.59], [-8.85, -2.85, 23.61], [-8.85, -5.02, 23.61], [-8.85, -5.72, 25.62], [-8.83, -2.11, 25.63], [-3.52, -8.57, 26.57], [-3.55, -10.73, 26.59], [-7.12, -5.67, 28.66], [-7.14, -2.12, 28.75], [-8.94, -2.99, 29.61], [-8.88, -5.07, 29.67], [-5.11, -3.31, 50.32], [-5.92, -6.48, 50.33], [-4.12, -10.38, 49.91], [-3.19, -7.73, 49.93], [-4.15, -10.27, 47.26], [-4.97, -3.88, 47.18], [-3.22, -7.63, 47.18], [-5.8, -6.96, 46.98], [-3.19, -7.66, 44.41], [-4.02, -10.79, 44.2], [-5.79, -6.97, 44.2], [-4.84, -4.38, 44.0], [-5.72, -6.97, 41.46], [-3.01, -8.19, 41.26], [-4.78, -4.38, 41.26], [-0.29, 0.12, 41.06], [-4.71, -4.37, 38.51], [-5.54, -7.5, 38.31], [-0.23, 0.13, 38.31], [-2.83, -8.72, 38.11], [-3.72, -11.29, 35.54], [-4.54, -4.93, 35.5], [-2.74, -8.7, 35.34], [-5.4, -8.05, 35.28], [-2.76, -8.56, 32.28], [-7.2, -4.5, 32.09], [-5.38, -7.97, 32.68], [-4.46, -5.47, 32.59], [-8.65, -5.22, 50.32], [-5.92, 3.06, 50.33], [-4.12, -0.84, 49.91], [-3.19, 1.81, 49.93], [-4.15, -0.74, 47.26], [-8.51, -5.78, 47.18], [-3.22, 1.91, 47.18], [-5.8, 2.58, 46.98], [-3.19, 1.88, 44.41], [-4.02, -1.25, 44.2], [-5.79, 2.56, 44.2], [-8.38, -6.29, 44.0], [-5.72, 2.57, 41.46], [-3.01, 1.35, 41.26], [-8.32, -6.28, 41.26], [-3.83, -1.78, 41.06], [-8.26, -6.28, 38.51], [-5.54, 2.04, 38.31], [-3.77, -1.78, 38.31], [-2.83, 0.82, 38.11], [-3.75, -1.84, 35.59], [-8.18, -6.88, 35.23], [-2.82, 0.76, 35.37], [-5.42, 1.43, 35.11], [-2.72, 0.79, 32.73], [-7.07, 5.56, 31.93], [-5.31, 1.2, 32.24], [-7.95, -7.62, 31.94], [-1.57, -1.41, 50.32], [-2.38, -4.57, 50.33], [-7.66, -2.75, 49.91], [-6.73, -0.09, 49.93], [-7.69, -2.64, 47.26], [-1.43, -1.97, 47.18], [-6.76, 0.0, 47.18], [-2.26, -5.05, 46.98], [-6.73, -0.03, 44.41], [-7.56, -3.16, 44.2], [-2.25, -5.07, 44.2], [-1.3, -2.47, 44.0], [-2.18, -5.06, 41.46], [-6.55, -0.56, 41.26], [-1.24, -2.47, 41.26], [-7.37, -3.69, 41.06], [-1.17, -2.46, 38.51], [-2.0, -5.59, 38.31], [-7.31, -3.68, 38.31], [-6.37, -1.09, 38.11], [-7.3, -3.76, 35.53], [-0.99, -2.97, 35.33], [-6.38, -1.13, 35.3], [-8.92, -0.41, 35.14], [-6.44, -1.26, 32.51], [-3.63, -2.31, 32.6], [-1.9, -5.88, 32.18], [-7.88, 2.45, 32.23]], "relaxed_positions_A": [[-5.31, -5.89, 7.56], [-5.31, -2.18, 7.27], [-7.08, -2.84, 8.2], [-7.08, -5.0, 8.28], [-3.54, -5.73, 10.38], [-3.54, -2.16, 10.32], [-5.31, -2.84, 11.33], [-5.31, -5.01, 11.34], [-5.31, -5.71, 13.39], [-5.31, -2.16, 13.39], [-7.08, -2.85, 14.41], [-7.08, -5.02, 14.41], [-3.54, -5.71, 16.46], [-3.54, -2.16, 16.46], [-5.31, -2.85, 17.48], [-5.31, -5.02, 17.48], [-5.31, -5.71, 19.52], [-5.31, -2.16, 19.52], [-7.08, -2.85, 20.54], [-7.08, -5.02, 20.54], [-3.54, -5.71, 22.59], [-3.54, -2.16, 22.59], [-5.31, -2.85, 23.61], [-5.31, -5.02, 23.61], [-5.29, -5.68, 25.67], [-5.29, -2.16, 25.69], [-7.1, -2.83, 26.66], [-7.1, -4.98, 26.59], [-3.59, -5.69, 28.79], [-3.45, -2.15, 28.9], [-5.35, -2.93, 29.5], [-5.39, -4.96, 29.59], [-5.31, -0.17, 7.56], [-5.31, 3.54, 7.27], [-7.08, 2.88, 8.2], [-7.08, 0.72, 8.28], [-3.54, -0.01, 10.38], [-7.08, -7.89, 10.32], [-5.31, 2.89, 11.33], [-5.31, 0.71, 11.34], [-5.31, 0.01, 13.39], [-5.31, 3.57, 13.39], [-7.08, 2.87, 14.41], [-7.08, 0.7, 14.41], [-3.54, 0.01, 16.46], [-7.08, -7.88, 16.46], [-5.31, 2.87, 17.48], [-5.31, 0.7, 17.48], [-5.31, 0.01, 19.52], [-5.31, 3.57, 19.52], [-7.08, 2.87, 20.54], [-7.08, 0.7, 20.54], [-3.54, 0.01, 22.59], [-7.08, -7.88, 22.59], [-5.31, 2.87, 23.61], [-5.31, 0.7, 23.61], [-5.32, 0.01, 25.68], [-5.34, 3.56, 25.64], [-7.09, 2.84, 26.68], [-7.07, 0.68, 26.77], [-3.55, 0.04, 28.89], [-7.06, -7.82, 28.54], [-5.23, 2.99, 29.61], [-5.3, 0.85, 29.92], [-8.85, -0.17, 7.56], [-1.77, -2.18, 7.27], [-3.54, -2.84, 8.2], [-3.54, -5.0, 8.28], [-7.08, -0.01, 10.38], [-7.08, 3.56, 10.32], [-1.77, -2.84, 11.33], [-1.77, -5.01, 11.34], [-1.77, -5.71, 13.39], [-1.77, -2.16, 13.39], [-3.54, -2.85, 14.41], [-3.54, -5.02, 14.41], [-7.08, 0.01, 16.46], [-7.08, 3.57, 16.46], [-1.77, -2.85, 17.48], [-1.77, -5.02, 17.48], [-1.77, -5.71, 19.52], [-1.77, -2.16, 19.52], [-3.54, -2.85, 20.54], [-3.54, -5.02, 20.54], [-7.08, 0.01, 22.59], [-7.08, 3.57, 22.59], [-1.77, -2.85, 23.61], [-1.77, -5.02, 23.61], [-1.76, -5.67, 25.68], [-1.77, -2.17, 25.67], [-3.52, -2.84, 26.73], [-3.52, -4.99, 26.71], [-7.05, 0.05, 28.88], [-7.09, 3.55, 28.74], [-1.66, -3.07, 29.8], [-1.82, -5.23, 29.91], [-1.77, -0.17, 7.56], [-5.31, -7.91, 7.27], [-7.08, -8.57, 8.2], [-3.54, 0.72, 8.28], [-7.08, 5.71, 10.38], [-3.54, -7.89, 10.32], [-5.31, -8.56, 11.33], [-1.77, 0.71, 11.34], [-1.77, 0.01, 13.39], [-5.31, -7.88, 13.39], [-7.08, -8.57, 14.41], [-3.54, 0.7, 14.41], [-3.54, -11.44, 16.46], [-3.54, -7.88, 16.46], [-5.31, -8.57, 17.48], [-1.77, 0.7, 17.48], [-1.77, 0.01, 19.52], [-5.31, -7.88, 19.52], [-7.08, -8.57, 20.54], [-3.54, 0.7, 20.54], [-3.54, -11.44, 22.59], [-3.54, -7.88, 22.59], [-5.31, -8.57, 23.61], [-1.77, 0.7, 23.61], [-1.8, 0.0, 25.66], [-5.31, -7.86, 25.63], [-3.56, 2.82, 26.55], [-3.56, 0.66, 26.74], [-10.61, -5.71, 28.63], [-3.54, -7.84, 28.63], [-5.32, -8.72, 29.29], [-1.7, 0.71, 29.65], [-8.85, -5.89, 7.56], [-8.85, -2.18, 7.27], [-3.54, -8.57, 8.2], [-3.54, -10.72, 8.28], [-7.08, -5.73, 10.38], [-7.08, -2.16, 10.32], [-8.85, -2.84, 11.33], [-8.85, -5.01, 11.34], [-8.85, -5.71, 13.39], [-8.85, -2.16, 13.39], [-3.54, -8.57, 14.41], [-3.54, -10.74, 14.41], [-7.08, -5.71, 16.46], [-7.08, -2.16, 16.46], [-8.85, -2.85, 17.48], [-8.85, -5.02, 17.48], [-8.85, -5.71, 19.52], [-8.85, -2.16, 19.52], [-3.54, -8.57, 20.54], [-3.54, -10.74, 20.54], [-7.08, -5.71, 22.59], [-7.08, -2.16, 22.59], [-8.85, -2.85, 23.61], [-8.85, -5.02, 23.61], [-8.85, -5.72, 25.63], [-8.83, -2.12, 25.63], [-3.52, -8.57, 26.57], [-3.55, -10.73, 26.59], [-7.12, -5.67, 28.66], [-7.15, -2.11, 28.75], [-8.96, -2.98, 29.63], [-8.88, -5.06, 29.67], [-5.11, -3.3, 50.26], [-5.91, -6.47, 50.27], [-4.12, -10.37, 49.84], [-3.19, -7.72, 49.87], [-4.14, -10.26, 47.2], [-4.96, -3.87, 47.12], [-3.22, -7.62, 47.11], [-5.8, -6.95, 46.92], [-3.18, -7.65, 44.34], [-4.01, -10.78, 44.14], [-5.78, -6.96, 44.14], [-4.84, -4.37, 43.94], [-5.72, -6.96, 41.4], [-3.0, -8.18, 41.19], [-4.77, -4.37, 41.19], [-0.29, 0.13, 40.99], [-4.71, -4.36, 38.45], [-5.54, -7.49, 38.25], [-0.23, 0.14, 38.25], [-2.82, -8.71, 38.05], [-3.71, -11.27, 35.49], [-4.54, -4.93, 35.45], [-2.73, -8.7, 35.34], [-5.38, -8.07, 35.23], [-2.74, -8.56, 32.25], [-7.2, -4.52, 32.1], [-5.35, -8.01, 32.66], [-4.45, -5.52, 32.54], [-8.65, -5.21, 50.26], [-5.91, 3.07, 50.27], [-4.12, -0.83, 49.84], [-3.19, 1.82, 49.87], [-4.14, -0.73, 47.2], [-8.5, -5.77, 47.12], [-3.22, 1.92, 47.11], [-5.8, 2.59, 46.92], [-3.18, 1.89, 44.34], [-4.01, -1.24, 44.14], [-5.78, 2.57, 44.14], [-8.38, -6.28, 43.94], [-5.72, 2.58, 41.4], [-3.0, 1.36, 41.19], [-8.32, -6.27, 41.19], [-3.83, -1.77, 40.99], [-8.25, -6.27, 38.45], [-5.54, 2.05, 38.25], [-3.77, -1.77, 38.25], [-2.82, 0.83, 38.05], [-3.75, -1.83, 35.55], [-8.17, -6.89, 35.22], [-2.82, 0.75, 35.33], [-5.42, 1.4, 35.06], [-2.72, 0.78, 32.7], [-7.06, 5.54, 31.95], [-5.3, 1.18, 32.22], [-7.93, -7.64, 31.93], [-1.57, -1.4, 50.26], [-2.37, -4.56, 50.27], [-7.66, -2.74, 49.84], [-6.73, -0.08, 49.87], [-7.68, -2.63, 47.2], [-1.42, -1.96, 47.12], [-6.76, 0.01, 47.11], [-2.26, -5.04, 46.92], [-6.72, -0.02, 44.34], [-7.55, -3.15, 44.14], [-2.24, -5.06, 44.14], [-1.3, -2.46, 43.94], [-2.18, -5.05, 41.4], [-6.54, -0.55, 41.19], [-1.23, -2.46, 41.19], [-7.37, -3.68, 40.99], [-1.17, -2.45, 38.45], [-2.0, -5.58, 38.25], [-7.31, -3.67, 38.25], [-6.36, -1.08, 38.05], [-7.29, -3.74, 35.48], [-0.98, -2.97, 35.31], [-6.37, -1.13, 35.26], [-8.9, -0.41, 35.07], [-6.43, -1.28, 32.46], [-3.62, -2.33, 32.58], [-1.9, -5.89, 32.15], [-7.85, 2.44, 32.22]], "largest_force_eV_per_A": 0.046}, "notes_on_the_results": {"warnings": ["r²SCAN all but closes InN's gap, so its edges are less sure."]}, "run_times": ["structure search with the learned potential PET-MAD and D3 (244 atoms): 352 s on 16 vCPUs (Intel Xeon).", "r²SCAN+rVV10 potentials and edges of a bulk crystal in our DFT code, 2 runs (4 atoms): 4 to 6 s each on 16 vCPUs (AMD EPYC).", "HSE06 band edges of a bulk crystal in our DFT code (4 atoms): 6 s on 16 vCPUs (AMD EPYC).", "HSE06 band edges of a bulk crystal in our DFT code (4 atoms): 18 s on 16 vCPUs (AMD EPYC).", "r²SCAN+rVV10 relaxation of a slab in our DFT code, 3 runs (84 to 244 atoms): 104 to 1,193 s each on 16 vCPUs (Intel Xeon).", "r²SCAN+rVV10 single point of a slab in our DFT code (244 atoms): 262 s on 60 vCPUs (Intel Xeon).", "r²SCAN+rVV10 single point of a slab in our DFT code, 2 runs (84 to 160 atoms): 77 to 181 s each on 16 vCPUs (Intel Xeon)."]}